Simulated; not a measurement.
{"title": "O dissolved in Rh, between its sites and at its vacancies", "series": ["Light impurities in Rh, at vacancies", "Light impurities in Rh, between the sites", "O in elemental metals, at vacancies", "O in elemental metals, between the sites"], "method": "Plane-wave PAW DFT in VASP 6.6.1, in a neutral periodic cell of the ideal crystal, of fixed size, with no spin–orbit coupling. The supercells have no spin, though PBEsol tested the guest's main structures for a moment. The learned potentials PET-OMat-S 1.0 and PET-MAD-S 1.6 proposed structures and shaped the optimiser's steps, and give none of the values. r²SCAN relaxed them with quicker settings: a coarse 2×2×2 k-mesh, a smearing of 0.2 eV, a cutoff of 400 eV, and softer PAW datasets, some with fewer semicore shells. Those also gave the guest's force constants, by central differences with the host held still. Its final energies are single points at 500 eV, with the recommended or harder datasets, on a 5×5×5 mesh in the coarse mesh's density (Harris's energy), extrapolated from a smearing of 0.1 eV to none. For those each structure was given any symmetry that it had within 0.1 Å, and stretched to those datasets' lattice, which was relaxed at 800 eV. r²SCAN+rVV10, PBEsol and RPBE gave single points at those structures on the coarse mesh, stretched to each one's own lattice (for r²SCAN+rVV10 only to first order, by the pressure), and take r²SCAN's correction for the mesh and its force constants. Each relaxed its own gases and elements.", "search": "Each potential relaxed the guest from starts all over the crystal and within 2.8 Å of each vacancy, and shook the lowest forms. r²SCAN screened the unlike low ones by single points, and relaxed the likeliest. A lower form can be missed, and the guest meets no other defect or guest. Twenty random cases were searched again, harder and from another seed but with the same potentials. They gave no lower interstitial, and one trap that was 0.04 eV lower. ", "definitions": "A solution energy is that of putting one guest atom in the crystal, in the lowest form found, and is positive where that costs energy. It's static unless it has the zero-point energies, of the guest and the gas alone. At a vacancy the guest may take the empty site or lie beside it, and the removed atom joins the host. A binding energy is that gained when an interstitial guest meets a vacancy that is already there. A solubility is the guests per host atom in equilibrium with 1 bar of each named gas, for an ideal gas and guests that don't meet. Above about −2 it only says how far the guest's activity must fall for the solution to be dilute, and any compound that the guest forms with the host would cap it. Values at a temperature count the guest's own harmonic vibrations and its equivalent places, but not the host's vibrations, expansion, melting or changes of phase, which can be worth a decade or two. A relaxation volume is the defect's swelling of the crystal at a fixed shape: the rise in the cell's pressure times its volume, over the bulk modulus for an even scaling of the perfect crystal. A free crystal's can differ much where the crystal is anisotropic or its atoms shift under pressure, and a small one even in sign. The strain energy is roughly what the even swelling would release, and hasn't been taken off.", "known_errors": "The main method was set against measurements of B, C, N or O in metals, few of which are the metals of chips: 4 heats of solution were off by 35% on average (0.32 eV, at worst 0.76, and 1 too high), and their changes between hosts by 29%, with the right sign in 3 of the 3 large ones; 3 heats of solution under −2 eV were off by 3% on average (0.18 eV, at worst 0.25, and 2 too high), and their changes between hosts by 15%, with the right sign in 2 of the 2 large ones; 3 solubilities were off by 1.6 decades on average (at worst 1.6, and 1 too high). That missed our marks for the heats of solution. Any other quantity here is unchecked. In tests, a still finer mesh moved solution and binding energies by up to 0.07 eV (6%) in eight cases, harder datasets at 600 eV by up to 0.04 eV (1%) in six, and a self-consistent density moved five solution energies by up to 0.03 eV (1%). Seventeen metals' vacancies were within 3% of a second program's. The fine mesh's own correction can be 0.6 eV (20 to 60%), so the other methods, which borrow it, aren't wholly independent. The cell's size wasn't tested. Relaxation volumes come from the coarse mesh, and were up to 12% off for five interstitials, and probably about 20% for copper's vacancy, though one doubtful test gave 50%.", "host": {"name": "Rh", "structure": "face-centred cubic", "space_group": "Fm-3m (225)", "r²SCAN lattice constants, Å": [3.806, 3.806, 3.806], "r²SCAN bulk modulus, under a uniform stretch with no relaxation, GPa": 282, "supercell": "108 sites, about 11 Å or more from their images"}, "forms": {"as an interstitial": {"solution energy, eV": {"from O₂ gas": {"static": {"r²SCAN": 1.04, "r²SCAN+rVV10": 1.04, "PBEsol": 1.31, "RPBE": 1.42}, "with zero-point energies": {"r²SCAN": 1.1, "r²SCAN+rVV10": 1.1, "PBEsol": 1.38, "RPBE": 1.49}}, "from H₂O, leaving H₂": {"static": {"r²SCAN": 3.53, "r²SCAN+rVV10": 3.52, "PBEsol": 3.95, "RPBE": 3.79}, "with zero-point energies": {"r²SCAN": 3.33, "r²SCAN+rVV10": 3.33, "PBEsol": 3.76, "RPBE": 3.61}}}, "agreement": "r²SCAN, r²SCAN+rVV10, PBEsol and RPBE put the static solution energy from O₂ gas from 1.04 to 1.42 eV, a spread of 37% of r²SCAN's value.", "log₁₀ of the solubility in this form": {"under O₂": {"100 °C": {"r²SCAN": -19.2, "r²SCAN+rVV10": -19.2, "PBEsol": -22.9, "RPBE": -24.4}, "400 °C": {"r²SCAN": -12.7, "r²SCAN+rVV10": -12.7, "PBEsol": -14.8, "RPBE": -15.6}, "800 °C": {"r²SCAN": -9.7, "r²SCAN+rVV10": -9.7, "PBEsol": -11.0, "RPBE": -11.5}}, "under H₂O and H₂": {"100 °C": {"r²SCAN": -47.5, "r²SCAN+rVV10": -47.4, "PBEsol": -53.3, "RPBE": -51.2}, "400 °C": {"r²SCAN": -27.3, "r²SCAN+rVV10": -27.2, "PBEsol": -30.5, "RPBE": -29.3}, "800 °C": {"r²SCAN": -17.8, "r²SCAN+rVV10": -17.7, "PBEsol": -19.8, "RPBE": -19.0}}}, "r²SCAN's lowest form": {"form": "The guest lies 1.65 Å from the nearest site, which is one of Rh.", "guest's nearest atoms' distances, Å": {"Rh": [1.92, 1.92, 1.92, 1.92]}, "guest's Bader charge, e": -0.85, "guest's Bader volume, Å³": 7.2, "quanta of the guest's vibrations, meV": [75, 75, 75], "relaxation volume, Å³": 12.1, "strain energy of the fixed cell, eV": 0.09, "atoms around the guest (x y z from it, Å)": "Rh -1.11 -1.11 -1.11; Rh 1.11 1.11 -1.11; Rh -1.11 1.11 1.11; Rh 1.11 -1.11 1.11; Rh -0.96 2.87 -0.96; Rh -2.87 0.96 -0.96; Rh 2.87 -0.96 -0.96; Rh 0.96 -2.87 -0.96; Rh -0.96 0.96 -2.87; Rh 0.96 -0.96 -2.87; Rh -0.96 -0.96 2.87; Rh 0.96 0.96 2.87; Rh -0.96 -2.87 0.96; Rh -2.87 -0.96 0.96; Rh 2.87 0.96 0.96; Rh 0.96 2.87 0.96"}}, "at a vacancy": {"lone vacancy's formation energy, eV": {"r²SCAN": 1.81, "r²SCAN+rVV10": 2.0, "PBEsol": 2.13, "RPBE": 1.72}, "solution energy, with the making of the vacancy, eV": {"from O₂ gas": {"static": {"r²SCAN": 1.32, "r²SCAN+rVV10": 1.37, "PBEsol": 1.63, "RPBE": 1.63}, "with zero-point energies": {"r²SCAN": 1.34, "r²SCAN+rVV10": 1.39, "PBEsol": 1.66, "RPBE": 1.66}}, "from H₂O, leaving H₂": {"static": {"r²SCAN": 3.8, "r²SCAN+rVV10": 3.85, "PBEsol": 4.27, "RPBE": 4.0}, "with zero-point energies": {"r²SCAN": 3.58, "r²SCAN+rVV10": 3.63, "PBEsol": 4.05, "RPBE": 3.78}}}, "binding energy, eV": {"static": {"r²SCAN": 1.54, "r²SCAN+rVV10": 1.67, "PBEsol": 1.82, "RPBE": 1.51}, "with zero-point energies": {"r²SCAN": 1.57, "r²SCAN+rVV10": 1.71, "PBEsol": 1.85, "RPBE": 1.55}}, "agreement": "r²SCAN, r²SCAN+rVV10, PBEsol and RPBE put the static binding energy from 1.51 to 1.82 eV, a spread of 20% of r²SCAN's value.", "log₁₀ of the vacancies per host atom that would trap half of the guests": {"100 °C": {"r²SCAN": -22.0, "r²SCAN+rVV10": -23.8, "PBEsol": -25.8, "RPBE": -21.6}, "400 °C": {"r²SCAN": -12.6, "r²SCAN+rVV10": -13.7, "PBEsol": -14.7, "RPBE": -12.4}, "800 °C": {"r²SCAN": -8.3, "r²SCAN+rVV10": -9.0, "PBEsol": -9.6, "RPBE": -8.2}}, "log₁₀ of the solubility in this form, with vacancies in equilibrium": {"under O₂": {"100 °C": {"r²SCAN": -21.7, "r²SCAN+rVV10": -22.4, "PBEsol": -26.0, "RPBE": -26.0}, "400 °C": {"r²SCAN": -13.7, "r²SCAN+rVV10": -14.1, "PBEsol": -16.0, "RPBE": -16.1}, "800 °C": {"r²SCAN": -9.9, "r²SCAN+rVV10": -10.1, "PBEsol": -11.4, "RPBE": -11.4}}, "under H₂O and H₂": {"100 °C": {"r²SCAN": -50.0, "r²SCAN+rVV10": -50.7, "PBEsol": -56.3, "RPBE": -52.8}, "400 °C": {"r²SCAN": -28.2, "r²SCAN+rVV10": -28.6, "PBEsol": -31.7, "RPBE": -29.8}, "800 °C": {"r²SCAN": -17.9, "r²SCAN+rVV10": -18.2, "PBEsol": -20.2, "RPBE": -18.9}}}, "in r²SCAN": {"form": "The guest lies 1.01 Å from the nearest site, which is one of Rh. Site with no atom of its own within 0.7 Å: Rh (1.0 Å from the guest).", "guest's nearest atoms' distances, Å": {"Rh": [1.99, 1.99, 1.99]}, "guest's Bader charge, e": -0.79, "guest's Bader volume, Å³": 9.2, "quanta of the guest's vibrations, meV": [51, 51, 52], "relaxation volume, Å³": 0.4, "strain energy of the fixed cell, eV": 0.0, "atoms around the guest (x y z from it, Å)": "Rh -1.33 -1.33 0.65; Rh 0.65 -1.33 -1.33; Rh -1.33 0.65 -1.33; Rh -1.32 2.51 0.61; Rh 2.51 -1.32 0.61; Rh 0.61 2.51 -1.32; Rh 2.51 0.61 -1.32; Rh 0.61 -1.32 2.51; Rh -1.32 0.61 2.51; Rh 0.60 -3.23 0.60; Rh -3.23 0.60 0.60; Rh 0.60 0.60 -3.23"}}}, "run_times": ["a perfect crystal, relaxed in r²SCAN in VASP, 3 runs (1 atoms): 52 to 137 s each on 32 vCPUs (AMD EPYC, Intel Xeon).", "a perfect crystal, relaxed in PBEsol in VASP, 2 runs (1 atoms): 45 to 50 s each on 32 vCPUs (AMD EPYC).", "a perfect crystal, relaxed in RPBE in VASP, 2 runs (1 atoms): 49 s each on 32 vCPUs (AMD EPYC).", "a perfect crystal, relaxed in r²SCAN+rVV10 in VASP, 2 runs (1 atoms): 92 to 98 s each on 32 vCPUs (AMD EPYC).", "a reference gas, relaxed in r²SCAN in VASP, with its vibrations, 3 runs (2 to 3 atoms): 197 to 478 s each on 16 vCPUs (AMD EPYC).", "a reference gas, relaxed in PBEsol in VASP, with its vibrations, 3 runs (2 to 3 atoms): 195 to 297 s each on 16 vCPUs (AMD EPYC, Intel Xeon).", "a reference gas, relaxed in RPBE in VASP, with its vibrations, 3 runs (2 to 3 atoms): 90 to 297 s each on 16 vCPUs (AMD EPYC, Intel Xeon).", "a reference gas, relaxed in r²SCAN+rVV10 in VASP, with its vibrations, 3 runs (2 to 3 atoms): 550 to 1,077 s each on 16 vCPUs (AMD EPYC).", "single points in r²SCAN and r²SCAN+rVV10 in VASP, with Bader charges by critic2, and r²SCAN's levels on the fine mesh, 5 runs (107 to 109 atoms): 3,146 to 5,229 s each on 32 vCPUs (AMD EPYC, Intel Xeon).", "a PBEsol single point in VASP, on the coarse mesh, 5 runs (107 to 109 atoms): 740 to 1,290 s each on 16 vCPUs (AMD EPYC, Intel Xeon).", "a RPBE single point in VASP, on the coarse mesh, 5 runs (107 to 109 atoms): 1,160 to 1,622 s each on 16 vCPUs (AMD EPYC, Intel Xeon).", "a search for forms and paths with the learned potential PET-OMat-S 1.0, which only proposes structures (109 atoms): 279 s on 8 vCPUs (AMD EPYC).", "a search for forms and paths with the learned potential PET-MAD-S 1.6, which only proposes structures (109 atoms): 468 s on 8 vCPUs (AMD EPYC).", "the choice of the next runs, with any further paths from the learned potential PET-OMat-S 1.0, 3 runs: 1 to 3 s each on 4 vCPUs (AMD EPYC).", "a r²SCAN single point in VASP, to screen a proposed structure, 6 runs (108 to 109 atoms): 810 to 1,530 s each on 16 vCPUs (AMD EPYC).", "a r²SCAN relaxation in VASP, with the guest's force constants, 2 runs (108 to 109 atoms): 2,468 to 3,375 s each on 32 vCPUs (AMD EPYC).", "a r²SCAN search for a saddle in VASP, with the guest's force constants and a descent to its ends (109 atoms): 4,964 s on 32 vCPUs (AMD EPYC).", "PBEsol single points in VASP, with and without spin, 3 runs (108 to 109 atoms): 1,475 to 2,737 s each on 16 vCPUs (AMD EPYC, Intel Xeon).", "a search for single sites' forms with the learned potential PET-MAD-S 1.6, which only proposes structures (107 atoms): 250 s on 4 vCPUs (AMD EPYC).", "a search for single sites' forms with the learned potential PET-OMat-S 1.0, which only proposes structures (107 atoms): 107 s on 4 vCPUs (AMD EPYC).", "a r²SCAN relaxation in VASP (107 atoms): 1,115 s on 32 vCPUs (Intel Xeon).", "a search for the guest's forms at a vacancy with the learned potential PET-OMat-S 1.0, which only proposes structures (108 atoms): 155 s on 8 vCPUs (AMD EPYC).", "a search for the guest's forms at a vacancy with the learned potential PET-MAD-S 1.6, which only proposes structures (108 atoms): 294 s on 8 vCPUs (Intel Xeon)."]}